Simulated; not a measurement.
{"formula": "Cm2Br5", "space_group": "P2_1/m", "property": "magnetic ground state among collinear orders", "method": {"name": "r²SCAN+rVV10", "program": "dft", "known_error": "On compounds of Ce, Yb and the actinides in our tests, it told rightly whether a magnet has a net moment or is an antiferromagnet in 29 of 41, and gave moments to 30 of 43 that have no magnetic order."}, "notes": ["The moments are spins alone, and a site's is that within a sphere whose radius is about 0.4 of its atom's shortest bond.", "A label such as Cm1 counts that element's sites, in the structure's order.", "The values with spin–orbit coupling rest on a further run, with no atom moved and the spins started along c. All the others leave it out.", "Nearly all the compounds of Cm from which the hull is built are copies of like elements' compounds, so a missing competing phase is likelier than usual.", "The ground state's band edges weren't searched for again with spin–orbit coupling, so its gap with that may be too wide. The ground state's two gaps alone don't show whether spin–orbit coupling has inverted the bands.", "With spin–orbit coupling a gap in r²SCAN+rVV10 is usually too narrow, unless the bands are inverted, so it needn't be nearer the real one than the gap without."], "caution": "Some of these results are doubtful; see the notes after them.", "structure": {"cell": {"a": 7.867, "b": 4.051, "c": 13.161, "beta": 89.96}, "sites": [["Cm", "2e", 0.0799, 0.25, 0.3409], ["Cm", "2e", 0.59, 0.25, 0.8415], ["Br", "2e", 0.145, 0.25, 0.1169], ["Br", "2e", 0.1596, 0.25, 0.7258], ["Br", "2e", 0.4545, 0.25, 0.3197], ["Br", "2e", 0.6444, 0.25, 0.0727], ["Br", "2e", 0.8084, 0.25, 0.5089]], "relaxed_in": "r²SCAN+rVV10", "starting_structure": "a guess, made by putting other elements into another crystal's structure, with its cell estimated from like compounds, by learned potentials and a fit to DFT's volumes"}, "values": {"magnetic_order": "antiferromagnetic", "kind_of_order_is_decided_in_this_method": true, "net_moment_μB_per_formula_unit": 0.0, "site_moments_μB": {"Cm1": [6.93, -6.93], "Cm2": [6.95, -6.95]}, "with_spin_orbit": {"sizes_of_spin_moments_μB": {"Cm": 6.77}}, "without_it_on_the_same_k_points": {"sizes_of_spin_moments_μB": {"Cm": 6.94}}, "list_of_orders": [{"order": "spins opposed in all of the Cm1–Cm1 pairs at 4.09 Å, half at 4.84 Å, half of the Cm2–Cm2 pairs at 4.88 Å and half of the Cm1–Cm2 pairs at 5.94 Å", "energy_meV_per_magnetic_atom": -70}, {"order": "the ground state's order (spins opposed in none of the Cm1–Cm1 pairs at 4.09 Å, all at 4.84 Å, none of the Cm2–Cm2 pairs at 4.88 Å and none of the Cm1–Cm2 pairs at 5.94 Å)", "energy_meV_per_magnetic_atom": -66}, {"order": "spins opposed in none of the Cm1–Cm1 pairs at 4.09 Å, all at 4.84 Å, all of the Cm2–Cm2 pairs at 4.88 Å and none of the Cm1–Cm2 pairs at 5.94 Å", "energy_meV_per_magnetic_atom": -66}, {"order": "parallel spins", "energy_meV_per_magnetic_atom": 0}]}, "ground_state": {"method": "r²SCAN+rVV10", "program": "dft", "energy_above_hull_meV_per_atom": 0}, "notes_on_the_results": {"notes": ["By their coarse meshes of k-points, the list's energies can be several meV off.", "Spins are parallel out to 4.07 Å, and opposed in all of the Cm1–Cm1 pairs at 4.82 Å and in none of the Cm2–Cm2 pairs at 4.85 Å.", "This is the lowest state found from 19 collinear starts. The list's distances and energies, per Cm, are from rougher runs with fewer k-points, on the structure relaxed from parallel spins. With the two compared states relaxed and with the full k-points, this state lies 79 meV per Cm below parallel spins. The order that is lowest in the list ends 3.2 meV per Cm above this one. The list leaves out further states, from −65 up. In the list, the state at 0 is a metal.", "By our own fit to the orders' energies, the couplings compete. So a non-collinear order, which this search leaves out, may be lower.", "In r²SCAN+rVV10, a gap as narrow as this crystal's is often half the real one, or less."]}}